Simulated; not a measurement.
{"material": "P4/nmm SrTiN₂(001) on F-43m InP(100)", "family": "junctions of semiconductors and insulators", "design": {"substrate": "InP", "film": "SrTiN2", "fit": 1}, "method": "One abrupt interface between two stoichiometric slabs in vacuum, at 0 K, with the film strained to the substrate. Indices are on the axes of each space group's standard setting. Each crystal was relaxed beforehand in r²SCAN+rVV10 in VASP. The learned potential PET-MAD ranked its faces and endings, and with D3 chose the arrangement, and but for magnetic metals and some other magnets set the film's thinning and inner displacements and each slab's far face, which DFT holds as they are. r²SCAN+rVV10 in our DFT code (PAW, 480 eV, dipole correction) relaxed up to 6 Å on each side of the interface, and the same atoms of each slab alone, for up to three pairs of endings. The values are those of the pair with the highest work of separation less the cost of its two cuts, which is the potential's less what the bare slabs gain in DFT. Band edges are those of the unstrained bulk crystals in HSE06, plus any spin–orbit shift from r²SCAN in VASP, lined up by the atoms' potentials in each slab's middle, and followed to the interface along any field there.", "check_against_measurements": {"summary": "The valence offsets were compared with published measurements on 103 pairs, whatever face was measured, and the conduction offsets on 40, many of them derived from measured gaps. They were 0.91 and 0.93 eV off (root mean square). Half of the valence offsets were within 0.38 eV, but 19 missed by over 1 eV, and the worst by 3.9 eV. Sorted afterwards, those with a face that is said to be made neutral by a partly filled plane, or with a warning of a field, did no better than predicting no change, and those with a gap of over 6 eV were about 1.2 eV off. The work and the dipole are unchecked. About a fifth of the library was added after this comparison: most of its magnets, ordered alloys and semimetals, every crystal of over 24 atoms, and those with Pr, Nd or a noble gas.", "properties": {"valence offset": {"bar": "missed, with a mean error in a change of 0.92 eV, against a bar of 0.35 and 1.76 for predicting no change", "least_change_taken_as_resolved": "0.95 eV"}, "conduction offset": {"bar": "missed, with a mean error in a change of 0.70 eV, against a bar of 0.35 and 1.42 for predicting no change", "least_change_taken_as_resolved": "0.95 eV"}}}, "known_limit": "Our DFT code often warns that a k-mesh, which is shifted off Γ, lacks the crystal's symmetry. For 107 bulk crystals with that warning, the HSE06 gaps were within 0.1 eV of VASP's. Its effect on the slabs is untested.", "warnings": ["Nothing tests how far the two crystals would react in time, or whether this interface could be grown. Other faces, endings or oxygen contents can give very different values."], "caution": "Some of these results are doubtful; see the notes after them.", "substrate": {"formula": "InP", "space_group": "F-43m", "lattice_lengths_A": [5.886, 5.886, 5.886], "face": "(100)", "cells_in_the_ending": 2, "outer_planes_before_relaxing": "In, P₂ at 1.5 Å, In₂ at 2.9 Å", "on_the_relaxed_bare_face": "each element's outermost atom lies at a depth of 0.0 Å for In and 0.2 Å for P", "hse06_gap_eV": 1.38, "r2scan_rvv10_gap_without_spin_orbit_coupling_eV": 1.06, "spin_orbit_coupling_included": true, "bare_ionisation_energy_eV": 5.16, "bare_electron_affinity_eV": 3.77}, "film": {"formula": "SrTiN2", "space_group": "P4/nmm", "lattice_lengths_A": [3.877, 3.877, 7.692], "face": "(001)", "cells_in_the_ending": 1, "outer_planes_before_relaxing": "SrN, Ti at 1.9 Å, N₂ at 2.6 Å", "on_the_relaxed_bare_face": "each element's outermost atom lies at a depth of 0.0 Å for Sr, 0.2 Å for N and 2.0 Å for Ti", "note": "The lattice lengths are the unstrained crystal's, and the bare levels the strained film's.", "hse06_gap_eV": 1.92, "r2scan_rvv10_gap_without_spin_orbit_coupling_eV": 1.15, "spin_orbit_coupling_included": true, "bare_ionisation_energy_eV": 2.68, "bare_electron_affinity_eV": 0.77}, "fit": "5 cells of SrTiN₂(001) on 4 of InP(100), with [2-10] along [01-1], in 69.3 Å² and 184 atoms; the film is strained by −4.0% and −4.0% in the plane and +3.9% along its normal", "values": {"valence_offset_eV": 0.93, "conduction_offset_eV": 1.47, "work_of_separation_J_per_m2": 0.79, "shortest_distance_across_A": 2.12, "interface_dipole_eV": -1.54, "alignment": "staggered (type II), with the lower conduction edge in InP and the higher valence edge in SrTiN₂"}, "standard_errors": {"valence_offset_eV": 0.2, "conduction_offset_eV": 0.2, "interface_dipole_eV": 0.2}, "definitions": {"valence_offset_eV": "The film's valence edge less the substrate's.", "conduction_offset_eV": "The film's conduction edge less the substrate's.", "work_of_separation_J_per_m2": "The energy to part the interface into two relaxed slabs, with the film still strained.", "shortest_distance_across_A": "The shortest distance between an atom of the substrate and one of the film.", "interface_dipole_eV": "How far joining raises the film's levels against the substrate's, from where a common vacuum level puts them.", "standard_errors": "Rough allowances for tied endings, a field in a slab, charge in r²SCAN's bands or a semimetal's gap on the k-mesh. They aren't statistical, and leave out the method's own error."}, "search": ["the learned potential PET-MAD, with D3's dispersion, relaxed 32 placings of 2 pairs of endings, and has a work of separation of 0.94 J/m² for this one", "InP(100) is made neutral by a partly filled outer plane, and ends, before relaxing and in 2 cells of its face, in In, P₂ at 1.5 Å, In₂ at 2.9 Å", "SrTiN₂ ends, before relaxing and in one cell of its face, in SrN, Ti at 1.9 Å, N₂ at 2.6 Å"], "other_endings": ["in the same DFT with InP ending in P, In₂ at 1.5 Å, P₂ at 2.9 Å, which ranks 0.49 J/m² behind: valence offset +0.39 eV, conduction offset +0.93 eV, dipole −3.52 eV and work of separation 0.64 J/m², with a bare ionisation energy of 6.59 eV for InP and Sr–P nearest across (its joined cell's furthest atom, of In, moved 0.57 Å; less sure, for a field in a slab, next to no gap in the joined cell and states deep in a bare slab's gap)"], "bonding": "shortest distance across 2.12 Å (N–In, the film's atom first); contacts within 1.17 times their covalent radii and 0.7 Å of both atoms' shortest: N–In 1.4 per nm² at 2.12 Å, Sr–P 5.8 per nm² at 3.15–3.48 Å, Sr–In 1.4 per nm² at 3.46 Å", "structure": {"cell_A": [[0.0, 8.324, 0.0], [-8.324, 0.0, 0.0], [0.0, 0.0, 60.48]], "symbols": "In P P In In P P In In P P In In P P In In P P In In P P In In P P In In P P In In P P In In P P In In P P In In P P In In P P In In P P In In P P In In P P In Sr N Ti N N Ti N Sr Sr N Ti N N Ti N Sr Sr N Ti N N Ti N Sr Sr N Ti N N Ti N Sr Sr N Ti N N Ti N Sr Sr N Ti N N Ti N Sr Sr N Ti N N Ti N Sr Sr N Ti N N Ti N Sr Sr N Ti N N Ti N Sr Sr N Ti N N Ti N Sr Sr N Ti N N Ti N Sr Sr N Ti N N Ti N Sr Sr N Ti N N Ti N Sr Sr N Ti N N Ti N Sr Sr N Ti N N Ti N Sr", "substrate_atoms": 64, "positions_from_the_learned_potential_A": [[-0.0, 0.0, 7.41], [-8.32, 5.95, 7.61], [-8.32, 2.39, 7.62], [-6.24, 2.08, 9.17], [-2.08, 2.08, 9.17], [-2.09, 4.16, 10.66], [-6.24, 4.16, 10.66], [-0.0, 0.0, 12.12], [0.0, 4.16, 12.12], [-0.0, 6.24, 13.59], [0.0, 2.08, 13.59], [-6.24, 2.08, 15.06], [-2.08, 2.08, 15.06], [-2.08, 4.16, 16.53], [-6.24, 4.16, 16.53], [-0.0, 0.0, 18.01], [0.0, 4.16, 18.01], [-0.0, 6.24, 19.48], [0.0, 2.08, 19.48], [-6.24, 2.08, 20.95], [-2.08, 2.08, 20.95], [-2.08, 4.16, 22.42], [-6.24, 4.16, 22.42], [-0.0, 0.0, 23.89], [0.0, 4.16, 23.89], [-8.31, 6.22, 25.32], [-0.02, 2.1, 25.32], [-6.4, 2.14, 26.89], [-6.33, 6.16, 26.85], [-2.26, 4.16, 28.43], [-6.01, 4.15, 28.4], [-8.29, 4.13, 29.34], [-4.16, 4.17, 7.41], [-4.16, 1.78, 7.61], [-4.16, 6.55, 7.62], [-2.08, 6.24, 9.17], [-6.25, 6.24, 9.17], [-6.25, 8.32, 10.66], [-2.07, 8.32, 10.66], [-4.16, 4.16, 12.12], [-4.16, 0.0, 12.12], [-4.16, 2.08, 13.59], [-4.16, 6.24, 13.59], [-2.08, 6.24, 15.06], [-6.24, 6.24, 15.06], [-6.24, 0.0, 16.53], [-2.08, 0.0, 16.53], [-4.16, 4.16, 18.01], [-4.16, 0.0, 18.01], [-4.16, 2.08, 19.48], [-4.16, 6.24, 19.48], [-2.08, 6.24, 20.95], [-6.24, 6.24, 20.95], [-6.24, 0.0, 22.42], [-2.08, 0.0, 22.42], [-4.16, 4.16, 23.89], [-4.16, 0.0, 23.89], [-4.19, 2.04, 25.48], [-4.12, 6.28, 25.48], [-1.92, 6.18, 26.91], [-1.98, 2.16, 26.87], [-6.48, 8.28, 28.39], [-1.84, 0.04, 28.4], [-4.16, 0.0, 27.63], [-3.24, 2.45, 53.07], [-4.08, 8.27, 52.79], [-4.08, 8.28, 50.95], [-4.91, 1.62, 50.23], [-2.42, 0.78, 50.23], [-3.25, 2.45, 49.53], [-3.25, 2.45, 47.68], [-4.08, 8.28, 47.5], [-3.25, 2.45, 45.0], [-4.08, 8.28, 44.83], [-4.08, 8.28, 42.98], [-4.91, 1.61, 42.26], [-2.41, 0.78, 42.26], [-3.25, 2.45, 41.54], [-3.25, 2.45, 39.69], [-4.08, 8.28, 39.51], [-3.25, 2.45, 37.02], [-4.08, 8.28, 36.84], [-4.08, 8.27, 35.0], [-4.92, 1.62, 34.36], [-2.41, 0.79, 34.34], [-3.25, 2.42, 33.57], [-3.25, 2.37, 31.76], [-4.07, 8.27, 31.21], [-8.24, 4.11, 53.07], [-0.75, 1.61, 52.79], [-0.75, 1.62, 50.95], [-1.58, 3.28, 50.23], [-7.41, 2.45, 50.23], [-8.24, 4.11, 49.53], [-8.24, 4.11, 47.68], [-0.75, 1.62, 47.5], [-8.24, 4.12, 45.0], [-0.75, 1.62, 44.83], [-0.75, 1.62, 42.98], [-1.58, 3.28, 42.26], [-7.41, 2.45, 42.26], [-8.24, 4.11, 41.54], [-8.24, 4.11, 39.69], [-0.75, 1.62, 39.51], [-8.24, 4.12, 37.02], [-0.75, 1.62, 36.84], [-0.75, 1.63, 34.98], [-1.56, 3.29, 34.2], [-7.43, 2.49, 34.27], [-8.24, 4.11, 33.46], [-8.25, 4.11, 31.52], [-0.85, 1.45, 31.27], [-1.58, 7.44, 53.07], [-2.41, 4.94, 52.79], [-2.41, 4.95, 50.95], [-3.25, 6.61, 50.23], [-0.75, 5.78, 50.23], [-1.58, 7.44, 49.53], [-1.58, 7.44, 47.68], [-2.41, 4.95, 47.5], [-1.58, 7.44, 45.0], [-2.41, 4.95, 44.83], [-2.41, 4.95, 42.98], [-3.25, 6.61, 42.26], [-0.75, 5.78, 42.26], [-1.58, 7.44, 41.54], [-1.58, 7.44, 39.69], [-2.41, 4.95, 39.51], [-1.58, 7.44, 37.02], [-2.41, 4.95, 36.84], [-2.41, 4.94, 34.98], [-3.24, 6.6, 34.34], [-0.73, 5.74, 34.26], [-1.58, 7.43, 33.6], [-1.57, 7.4, 31.8], [-2.52, 4.98, 31.4], [-6.57, 0.78, 53.07], [-7.41, 6.61, 52.79], [-7.41, 6.61, 50.95], [-8.24, 8.27, 50.23], [-5.74, 7.44, 50.23], [-6.58, 0.78, 49.53], [-6.58, 0.78, 47.68], [-7.41, 6.61, 47.5], [-6.57, 0.79, 45.0], [-7.41, 6.61, 44.83], [-7.41, 6.61, 42.98], [-8.24, 8.27, 42.26], [-5.74, 7.44, 42.26], [-6.58, 0.78, 41.54], [-6.58, 0.78, 39.69], [-7.41, 6.61, 39.51], [-6.57, 0.79, 37.02], [-7.41, 6.61, 36.84], [-7.41, 6.6, 34.98], [-8.24, 8.28, 34.36], [-5.75, 7.44, 34.34], [-6.58, 0.8, 33.6], [-6.58, 0.82, 31.8], [-7.3, 6.77, 31.28], [-4.91, 5.78, 53.07], [-5.74, 3.28, 52.79], [-5.74, 3.28, 50.95], [-6.58, 4.94, 50.23], [-4.08, 4.11, 50.23], [-4.91, 5.78, 49.53], [-4.91, 5.78, 47.68], [-5.74, 3.28, 47.5], [-4.91, 5.78, 45.0], [-5.74, 3.28, 44.83], [-5.74, 3.28, 42.98], [-6.58, 4.94, 42.26], [-4.08, 4.11, 42.26], [-4.91, 5.78, 41.54], [-4.91, 5.78, 39.69], [-5.74, 3.28, 39.51], [-4.91, 5.78, 37.02], [-5.74, 3.28, 36.84], [-5.74, 3.29, 34.98], [-6.6, 4.93, 34.21], [-4.08, 4.11, 34.29], [-4.92, 5.8, 33.57], [-4.92, 5.84, 31.76], [-5.64, 3.24, 31.33]], "relaxed_positions_A": [[-0.0, 0.0, 7.41], [-8.32, 5.95, 7.61], [-8.32, 2.39, 7.62], [-6.24, 2.08, 9.17], [-2.08, 2.08, 9.17], [-2.09, 4.16, 10.66], [-6.24, 4.16, 10.66], [0.0, 0.0, 12.12], [0.0, 4.16, 12.12], [0.0, 6.24, 13.59], [0.0, 2.08, 13.59], [-6.24, 2.08, 15.06], [-2.08, 2.08, 15.06], [-2.08, 4.16, 16.53], [-6.24, 4.16, 16.53], [0.0, 0.0, 18.01], [0.0, 4.16, 18.01], [0.0, 6.24, 19.48], [0.0, 2.08, 19.48], [-6.24, 2.08, 20.95], [-2.08, 2.08, 20.95], [-2.08, 4.16, 22.42], [-6.24, 4.16, 22.42], [0.0, 0.0, 23.89], [0.0, 4.16, 23.89], [-8.3, 6.23, 25.32], [-0.03, 2.09, 25.32], [-6.36, 2.13, 26.86], [-6.27, 6.14, 26.83], [-2.28, 4.18, 28.43], [-5.99, 4.13, 28.4], [-8.29, 4.14, 29.4], [-4.16, 4.17, 7.41], [-4.16, 1.78, 7.61], [-4.16, 6.55, 7.62], [-2.08, 6.24, 9.17], [-6.25, 6.24, 9.17], [-6.25, 8.32, 10.66], [-2.07, 8.32, 10.66], [-4.16, 4.16, 12.12], [-4.16, 0.0, 12.12], [-4.16, 2.08, 13.59], [-4.16, 6.24, 13.59], [-2.08, 6.24, 15.06], [-6.24, 6.24, 15.06], [-6.24, 0.0, 16.53], [-2.08, 0.0, 16.53], [-4.16, 4.16, 18.01], [-4.16, 0.0, 18.01], [-4.16, 2.08, 19.48], [-4.16, 6.24, 19.48], [-2.08, 6.24, 20.95], [-6.24, 6.24, 20.95], [-6.24, 0.0, 22.42], [-2.08, 0.0, 22.42], [-4.16, 4.16, 23.89], [-4.16, 0.0, 23.89], [-4.2, 2.07, 25.41], [-4.11, 6.25, 25.41], [-1.95, 6.18, 26.88], [-2.04, 2.18, 26.85], [-6.55, 8.27, 28.36], [-1.78, 0.05, 28.37], [-4.17, -0.0, 28.11], [-3.25, 2.45, 53.08], [-4.08, 8.27, 52.8], [-4.08, 8.28, 50.96], [-4.92, 1.62, 50.24], [-2.42, 0.79, 50.25], [-3.25, 2.45, 49.54], [-3.25, 2.45, 47.69], [-4.08, 8.28, 47.51], [-3.25, 2.45, 45.02], [-4.08, 8.28, 44.84], [-4.08, 8.28, 42.99], [-4.92, 1.62, 42.27], [-2.42, 0.78, 42.27], [-3.25, 2.45, 41.56], [-3.25, 2.45, 39.71], [-4.08, 8.28, 39.53], [-3.25, 2.45, 37.03], [-4.08, 8.28, 36.85], [-4.08, 8.28, 35.02], [-4.93, 1.62, 34.34], [-2.42, 0.79, 34.31], [-3.25, 2.45, 33.6], [-3.26, 2.42, 31.78], [-4.08, 8.28, 31.56], [-8.24, 4.12, 53.08], [-0.76, 1.61, 52.8], [-0.76, 1.62, 50.96], [-1.59, 3.28, 50.24], [-7.42, 2.45, 50.25], [-8.25, 4.12, 49.54], [-8.25, 4.12, 47.69], [-0.75, 1.62, 47.51], [-8.25, 4.12, 45.02], [-0.75, 1.62, 44.84], [-0.75, 1.62, 42.99], [-1.59, 3.28, 42.27], [-7.41, 2.45, 42.27], [-8.25, 4.12, 41.56], [-8.25, 4.12, 39.71], [-0.75, 1.62, 39.53], [-8.25, 4.12, 37.03], [-0.75, 1.62, 36.85], [-0.76, 1.63, 35.0], [-1.57, 3.3, 34.23], [-7.44, 2.49, 34.27], [-8.25, 4.12, 33.5], [-8.25, 4.12, 31.52], [-0.85, 1.47, 31.41], [-1.58, 7.45, 53.08], [-2.42, 4.94, 52.8], [-2.42, 4.95, 50.96], [-3.25, 6.61, 50.24], [-0.76, 5.78, 50.25], [-1.59, 7.45, 49.54], [-1.59, 7.45, 47.69], [-2.42, 4.95, 47.51], [-1.59, 7.45, 45.02], [-2.42, 4.95, 44.84], [-2.42, 4.95, 42.99], [-3.25, 6.61, 42.27], [-0.76, 5.78, 42.27], [-1.59, 7.45, 41.56], [-1.59, 7.45, 39.71], [-2.42, 4.95, 39.53], [-1.59, 7.45, 37.03], [-2.42, 4.95, 36.85], [-2.41, 4.94, 35.0], [-3.24, 6.61, 34.33], [-0.73, 5.74, 34.27], [-1.57, 7.42, 33.62], [-1.56, 7.4, 31.81], [-2.52, 4.97, 31.46], [-6.58, 0.79, 53.08], [-7.41, 6.61, 52.8], [-7.41, 6.61, 50.96], [-8.25, 8.28, 50.24], [-5.75, 7.44, 50.25], [-6.58, 0.79, 49.54], [-6.58, 0.79, 47.69], [-7.41, 6.61, 47.51], [-6.58, 0.79, 45.02], [-7.41, 6.61, 44.84], [-7.41, 6.61, 42.99], [-8.25, 8.28, 42.27], [-5.75, 7.44, 42.27], [-6.58, 0.79, 41.56], [-6.58, 0.79, 39.71], [-7.41, 6.61, 39.53], [-6.58, 0.79, 37.03], [-7.41, 6.61, 36.85], [-7.41, 6.61, 35.01], [-8.24, 8.28, 34.37], [-5.75, 7.44, 34.31], [-6.59, 0.81, 33.62], [-6.6, 0.83, 31.81], [-7.31, 6.77, 31.41], [-4.91, 5.78, 53.08], [-5.75, 3.28, 52.8], [-5.75, 3.28, 50.96], [-6.58, 4.95, 50.24], [-4.09, 4.12, 50.25], [-4.92, 5.78, 49.54], [-4.92, 5.78, 47.69], [-5.75, 3.29, 47.51], [-4.92, 5.78, 45.02], [-5.75, 3.28, 44.84], [-5.75, 3.28, 42.99], [-6.58, 4.95, 42.27], [-4.08, 4.11, 42.27], [-4.92, 5.78, 41.56], [-4.92, 5.78, 39.71], [-5.75, 3.29, 39.53], [-4.92, 5.78, 37.03], [-5.75, 3.28, 36.85], [-5.75, 3.29, 35.01], [-6.6, 4.93, 34.23], [-4.08, 4.12, 34.34], [-4.92, 5.78, 33.6], [-4.92, 5.82, 31.78], [-5.65, 3.26, 31.41]], "largest_force_eV_per_A": 0.078}, "notes_on_the_results": {"warnings": ["InP's bare levels, and so the dipole, are those of its partly filled plane, and may be far from a real surface's. So may the line-up, where the crystals hardly bond.", "In r²SCAN's narrower gaps the two crystals' bands overlap, so charge that passes between them may make the offsets too small.", "The joined cell has rearranged, moving an atom of In in InP by 1.7 Å, and another search could end elsewhere."]}, "run_times": ["structure search with the learned potential PET-MAD and D3 (184 atoms): 376 s on 16 vCPUs (AMD EPYC).", "r²SCAN+rVV10 potentials and edges of a bulk crystal in our DFT code, 2 runs (2 to 8 atoms): 13 to 14 s each on 16 vCPUs (AMD EPYC, Intel Xeon).", "HSE06 band edges of a bulk crystal in our DFT code, 2 runs (2 to 8 atoms): 4 to 19 s each on 16 vCPUs (AMD EPYC, Intel Xeon).", "r²SCAN+rVV10 relaxation of a slab in our DFT code, 5 runs (64 to 184 atoms): 53 to 2,219 s each on 16 vCPUs (AMD EPYC, Intel Xeon).", "r²SCAN+rVV10 single point of a slab in our DFT code, 2 runs (184 atoms): 414 to 495 s each on 60 vCPUs (Intel Xeon).", "r²SCAN+rVV10 single point of a slab in our DFT code, 3 runs (64 to 120 atoms): 51 to 83 s each on 16 vCPUs (AMD EPYC)."]}